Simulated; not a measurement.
{"material": "R-3 MgTiO₃(0001) on P6₃mc CdSe(0001)A", "family": "junctions of semiconductors and insulators", "design": {"substrate": "CdSe", "film": "MgTiO3", "fit": 1}, "method": "One abrupt interface between two stoichiometric slabs in vacuum, at 0 K, with the film strained to the substrate. Indices are on the axes of each space group's standard setting. Each crystal was relaxed beforehand in r²SCAN+rVV10 in VASP. The learned potential PET-MAD ranked its faces and endings, and with D3 chose the arrangement, and but for magnetic metals and some other magnets set the film's thinning and inner displacements and each slab's far face, which DFT holds as they are. r²SCAN+rVV10 in our DFT code (PAW, 480 eV, dipole correction) relaxed up to 6 Å on each side of the interface, and the same atoms of each slab alone, for up to three pairs of endings. The values are those of the pair with the highest work of separation less the cost of its two cuts, which is the potential's less what the bare slabs gain in DFT. Band edges are those of the unstrained bulk crystals in HSE06, plus any spin–orbit shift from r²SCAN in VASP, lined up by the atoms' potentials in each slab's middle, and followed to the interface along any field there.", "check_against_measurements": {"summary": "The valence offsets were compared with published measurements on 103 pairs, whatever face was measured, and the conduction offsets on 40, many of them derived from measured gaps. They were 0.91 and 0.93 eV off (root mean square). Half of the valence offsets were within 0.38 eV, but 19 missed by over 1 eV, and the worst by 3.9 eV. Sorted afterwards, those with a face that is said to be made neutral by a partly filled plane, or with a warning of a field, did no better than predicting no change, and those with a gap of over 6 eV were about 1.2 eV off. The work and the dipole are unchecked. About a fifth of the library was added after this comparison: most of its magnets, ordered alloys and semimetals, every crystal of over 24 atoms, and those with Pr, Nd or a noble gas.", "properties": {"valence offset": {"bar": "missed, with a mean error in a change of 0.92 eV, against a bar of 0.35 and 1.76 for predicting no change", "least_change_taken_as_resolved": "0.95 eV"}, "conduction offset": {"bar": "missed, with a mean error in a change of 0.70 eV, against a bar of 0.35 and 1.42 for predicting no change", "least_change_taken_as_resolved": "0.95 eV"}}}, "known_limit": "Our DFT code often warns that a k-mesh, which is shifted off Γ, lacks the crystal's symmetry. For 107 bulk crystals with that warning, the HSE06 gaps were within 0.1 eV of VASP's. Its effect on the slabs is untested.", "warnings": ["Nothing tests how far the two crystals would react in time, or whether this interface could be grown. Other faces, endings or oxygen contents can give very different values."], "caution": "Some of these results are doubtful; see the notes after them.", "substrate": {"formula": "CdSe", "space_group": "P6_3mc", "lattice_lengths_A": [4.328, 4.328, 7.049], "face": "(0001)A", "cells_in_the_ending": 4, "outer_planes_before_relaxing": "Cd₃, Se₄ at 0.9 Å", "on_the_relaxed_bare_face": "each element's outermost atom lies at a depth of 0.0 Å for Se and 0.0 Å for Cd", "hse06_gap_eV": 1.46, "r2scan_rvv10_gap_without_spin_orbit_coupling_eV": 1.08, "spin_orbit_coupling_included": true, "bare_ionisation_energy_eV": 5.75, "bare_electron_affinity_eV": 4.29}, "film": {"formula": "MgTiO3", "space_group": "R-3", "lattice_lengths_A": [5.045, 5.045, 13.805], "face": "(0001)", "cells_in_the_ending": 1, "outer_planes_before_relaxing": "Mg, O₃ at 0.9 Å, Ti at 1.7 Å, Ti at 2.3 Å", "on_the_relaxed_bare_face": "each element's outermost atom lies at a depth of 0.0 Å for Mg, 0.3 Å for O and 1.2 Å for Ti", "note": "The lattice lengths are the unstrained crystal's, and the bare levels the strained film's.", "hse06_gap_eV": 5.27, "r2scan_rvv10_gap_without_spin_orbit_coupling_eV": 4.02, "spin_orbit_coupling_included": false, "bare_ionisation_energy_eV": 6.64, "bare_electron_affinity_eV": 1.37}, "fit": "3 cells of MgTiO₃(0001) on 4 of CdSe(0001)A, with [01-10] along [11-20], in 64.9 Å² and 176 atoms; the film is strained by −0.9% and −0.9% in the plane and +0.8% along its normal", "values": {"valence_offset_eV": -2.86, "conduction_offset_eV": 0.95, "work_of_separation_J_per_m2": 0.91, "shortest_distance_across_A": 2.42, "interface_dipole_eV": -1.97, "alignment": "straddling (type I), with the lower conduction edge in CdSe and the higher valence edge in CdSe"}, "standard_errors": {}, "definitions": {"valence_offset_eV": "The film's valence edge less the substrate's.", "conduction_offset_eV": "The film's conduction edge less the substrate's.", "work_of_separation_J_per_m2": "The energy to part the interface into two relaxed slabs, with the film still strained.", "shortest_distance_across_A": "The shortest distance between an atom of the substrate and one of the film.", "interface_dipole_eV": "How far joining raises the film's levels against the substrate's, from where a common vacuum level puts them."}, "search": ["the learned potential PET-MAD, with D3's dispersion, relaxed 32 placings of 2 pairs of endings, and has a work of separation of 0.99 J/m² for this one", "CdSe(0001)A is made neutral by a partly filled outer plane, and ends, before relaxing and in 4 cells of its face, in Cd₃, Se₄ at 0.9 Å", "MgTiO₃ ends, before relaxing and in one cell of its face, in Mg, O₃ at 0.9 Å, Ti at 1.7 Å, Ti at 2.3 Å"], "other_endings": ["in the same DFT with CdSe ending in Se, Cd₄ at 2.7 Å, which ranks 0.89 J/m² behind: valence offset −0.86 eV, conduction offset +2.95 eV, dipole −0.38 eV and work of separation 0.30 J/m², with a bare ionisation energy of 6.15 eV for CdSe and Mg–Se nearest across (its joined cell's furthest atom, of Se, moved 2.72 Å; less sure, for a field in a slab, a rearranged joined cell and a rearranged bare slab)"], "bonding": "shortest distance across 2.42 Å (O–Cd, the film's atom first); contacts within 1.17 times their covalent radii and 0.7 Å of both atoms' shortest: O–Cd 4.6 per nm² at 2.42 Å, Mg–Se 6.2 per nm² at 2.54–2.94 Å", "structure": {"cell_A": [[8.657, 0.0, 0.0], [-4.328, 7.497, 0.0], [0.0, 0.0, 56.0]], "symbols": "Cd Se Se Se Se Cd Cd Cd Cd Se Se Se Se Cd Cd Cd Cd Se Se Se Se Cd Cd Cd Cd Se Se Se Se Cd Cd Cd Cd Se Se Se Se Cd Cd Cd Cd Se Se Se Se Cd Cd Cd Cd Se Se Se Se Cd Cd Cd Mg O O O Ti Ti O O O Mg Mg O O O Ti Ti O O O Mg Mg O O O Ti Ti O O O Mg Mg O O O Ti Ti O O O Mg Mg O O O Ti Ti O O O Mg Mg O O O Ti Ti O O O Mg Mg O O O Ti Ti O O O Mg Mg O O O Ti Ti O O O Mg Mg O O O Ti Ti O O O Mg Mg O O O Ti Ti O O O Mg Mg O O O Ti Ti O O O Mg Mg O O O Ti Ti O O O Mg", "substrate_atoms": 56, "positions_from_the_learned_potential_A": [[6.49, 3.73, 7.19], [6.5, 1.34, 8.22], [4.42, 4.94, 8.22], [2.17, 1.25, 7.98], [-0.09, 4.95, 8.21], [2.17, 6.24, 8.88], [4.15, 2.38, 9.19], [-2.16, 6.46, 9.19], [0.19, 2.4, 9.19], [2.16, 6.25, 11.6], [4.32, 2.49, 11.81], [-2.16, 6.26, 11.81], [0.01, 2.49, 11.81], [6.49, 1.25, 12.61], [4.33, 5.0, 12.61], [2.16, 1.25, 12.61], [0.0, 5.0, 12.61], [6.49, 1.25, 15.27], [4.33, 5.0, 15.27], [2.16, 1.25, 15.27], [0.0, 5.0, 15.27], [2.16, 6.25, 16.14], [4.33, 2.5, 16.14], [-2.16, 6.25, 16.14], [0.0, 2.5, 16.14], [2.16, 6.25, 18.79], [4.33, 2.5, 18.79], [-2.16, 6.25, 18.79], [0.0, 2.5, 18.79], [6.49, 1.25, 19.66], [4.33, 5.0, 19.66], [2.16, 1.25, 19.66], [0.0, 5.0, 19.66], [6.49, 1.25, 22.32], [4.33, 5.0, 22.32], [2.16, 1.25, 22.32], [0.0, 5.0, 22.32], [2.16, 6.25, 23.19], [4.33, 2.5, 23.19], [-2.16, 6.25, 23.19], [0.0, 2.5, 23.19], [2.16, 6.25, 25.8], [4.35, 2.54, 25.85], [-2.15, 6.2, 25.85], [-0.05, 2.5, 25.85], [6.47, 1.2, 26.76], [4.3, 5.04, 26.76], [2.16, 1.25, 26.5], [0.05, 5.0, 26.76], [6.41, 1.04, 29.38], [4.18, 5.17, 29.37], [2.16, 1.25, 29.21], [0.21, 5.04, 29.38], [4.43, 2.67, 29.95], [-2.09, 6.08, 29.95], [-0.2, 2.51, 29.94], [6.48, 3.76, 48.81], [6.43, 0.6, 48.43], [3.78, 0.38, 48.43], [4.91, 2.79, 48.43], [7.92, 1.26, 47.59], [5.04, 1.26, 47.09], [6.54, 1.97, 46.22], [0.58, 2.1, 46.22], [3.67, 7.2, 46.22], [2.15, 6.26, 45.26], [7.92, 1.26, 44.72], [3.52, 0.58, 43.79], [5.21, 2.92, 43.79], [6.38, 0.28, 43.79], [5.04, 1.26, 42.97], [2.15, 6.26, 42.37], [3.67, 1.94, 41.55], [6.31, 2.1, 41.54], [0.8, 7.23, 41.55], [7.92, 1.26, 40.64], [5.04, 1.26, 40.06], [0.63, 0.58, 39.15], [6.65, 0.42, 39.15], [-0.83, 2.78, 39.16], [6.48, 3.76, 38.33], [7.92, 1.26, 37.73], [0.79, 1.94, 36.91], [3.42, 7.1, 36.91], [6.58, 2.24, 36.91], [5.04, 1.26, 35.97], [6.48, 3.76, 35.58], [6.42, 0.56, 34.51], [3.74, 0.43, 34.45], [5.05, 2.87, 34.41], [7.9, 1.23, 33.57], [5.06, 1.18, 33.09], [6.54, 1.94, 32.32], [0.53, 2.16, 32.22], [3.63, 7.18, 32.27], [2.15, 6.26, 31.23], [2.15, 1.26, 48.81], [-2.23, 5.6, 48.43], [3.78, 5.38, 48.43], [0.58, 0.29, 48.43], [-0.73, 6.26, 47.59], [5.04, 6.26, 47.09], [-2.11, 6.97, 46.22], [0.58, 7.1, 46.22], [-0.66, 4.71, 46.22], [6.48, 3.76, 45.26], [-0.73, 6.26, 44.72], [3.52, 5.58, 43.79], [0.88, 0.42, 43.79], [-2.27, 5.28, 43.79], [5.04, 6.26, 42.97], [6.48, 3.76, 42.37], [3.67, 6.94, 41.55], [-2.35, 7.1, 41.54], [5.13, 4.73, 41.55], [-0.73, 6.26, 40.64], [5.04, 6.26, 40.06], [0.63, 5.58, 39.15], [-2.0, 5.41, 39.15], [3.5, 0.28, 39.16], [2.15, 1.26, 38.33], [-0.73, 6.26, 37.73], [0.79, 6.94, 36.91], [-0.91, 4.6, 36.91], [-2.08, 7.23, 36.91], [5.04, 6.26, 35.97], [2.15, 1.26, 35.42], [-2.22, 5.44, 34.41], [3.75, 5.41, 34.51], [0.65, 0.3, 34.45], [-0.7, 6.24, 33.56], [4.96, 6.27, 33.09], [-2.15, 6.89, 32.22], [0.61, 7.07, 32.27], [-0.63, 4.71, 32.32], [6.48, 3.76, 32.98], [2.15, 6.26, 48.81], [2.1, 3.1, 48.43], [-0.55, 2.88, 48.43], [0.58, 5.29, 48.43], [3.6, 3.76, 47.59], [0.71, 3.76, 47.09], [2.21, 4.47, 46.22], [4.9, 4.6, 46.22], [3.67, 2.21, 46.22], [2.15, 1.26, 45.26], [3.59, 3.76, 44.72], [-0.81, 3.08, 43.79], [0.88, 5.41, 43.79], [2.06, 2.78, 43.79], [0.71, 3.76, 42.97], [2.15, 1.26, 42.37], [-0.66, 4.44, 41.55], [1.98, 4.6, 41.54], [0.8, 2.24, 41.55], [3.6, 3.76, 40.64], [0.71, 3.76, 40.06], [4.96, 3.08, 39.15], [2.32, 2.92, 39.15], [3.5, 5.28, 39.16], [2.15, 6.26, 38.33], [3.6, 3.76, 37.73], [5.11, 4.44, 36.91], [3.42, 2.1, 36.91], [2.25, 4.73, 36.91], [0.71, 3.76, 35.97], [2.15, 6.26, 35.42], [2.07, 3.04, 34.45], [-0.69, 2.96, 34.42], [0.62, 5.3, 34.51], [3.59, 3.79, 33.57], [0.76, 3.81, 33.09], [2.22, 4.51, 32.27], [4.88, 4.62, 32.31], [3.75, 2.21, 32.22], [2.15, 1.26, 31.76]], "relaxed_positions_A": [[6.49, 3.73, 7.19], [6.5, 1.34, 8.22], [4.42, 4.94, 8.22], [2.17, 1.25, 7.98], [-0.09, 4.95, 8.21], [2.17, 6.24, 8.88], [4.15, 2.38, 9.19], [-2.16, 6.46, 9.19], [0.19, 2.4, 9.19], [2.16, 6.25, 11.6], [4.32, 2.49, 11.81], [-2.16, 6.26, 11.81], [0.01, 2.49, 11.81], [6.49, 1.25, 12.61], [4.33, 5.0, 12.61], [2.16, 1.25, 12.61], [0.0, 5.0, 12.61], [6.49, 1.25, 15.27], [4.33, 5.0, 15.27], [2.16, 1.25, 15.27], [0.0, 5.0, 15.27], [2.16, 6.25, 16.14], [4.33, 2.5, 16.14], [-2.16, 6.25, 16.14], [0.0, 2.5, 16.14], [2.16, 6.25, 18.79], [4.33, 2.5, 18.79], [-2.16, 6.25, 18.79], [0.0, 2.5, 18.79], [6.49, 1.25, 19.66], [4.33, 5.0, 19.66], [2.16, 1.25, 19.66], [0.0, 5.0, 19.66], [6.49, 1.25, 22.32], [4.33, 5.0, 22.32], [2.16, 1.25, 22.32], [0.0, 5.0, 22.32], [2.16, 6.25, 23.19], [4.33, 2.5, 23.19], [-2.16, 6.25, 23.19], [0.0, 2.5, 23.19], [2.15, 6.25, 25.79], [4.34, 2.55, 25.84], [-2.14, 6.21, 25.84], [-0.06, 2.5, 25.84], [6.44, 1.21, 26.76], [4.29, 5.06, 26.76], [2.15, 1.25, 26.5], [0.05, 5.0, 26.76], [6.37, 1.04, 29.38], [4.19, 5.22, 29.38], [2.16, 1.25, 29.22], [0.24, 5.0, 29.38], [4.42, 2.71, 29.95], [-2.05, 6.07, 29.95], [-0.22, 2.48, 29.95], [6.48, 3.75, 48.83], [6.43, 0.6, 48.45], [3.78, 0.38, 48.45], [4.91, 2.79, 48.45], [7.93, 1.25, 47.61], [5.04, 1.25, 47.11], [6.54, 1.97, 46.24], [0.58, 2.1, 46.24], [3.67, 7.2, 46.24], [2.15, 6.25, 45.28], [7.92, 1.26, 44.75], [3.52, 0.58, 43.81], [5.21, 2.91, 43.81], [6.39, 0.28, 43.82], [5.04, 1.26, 42.99], [2.15, 6.25, 42.39], [3.67, 1.93, 41.57], [6.31, 2.1, 41.57], [0.81, 7.23, 41.57], [7.93, 1.26, 40.67], [5.04, 1.26, 40.08], [0.63, 0.58, 39.18], [6.66, 0.41, 39.18], [-0.83, 2.78, 39.18], [6.48, 3.76, 38.35], [7.93, 1.26, 37.75], [0.79, 1.93, 36.93], [3.43, 7.1, 36.93], [6.58, 2.23, 36.93], [5.04, 1.26, 35.98], [6.48, 3.75, 35.59], [6.42, 0.56, 34.53], [3.74, 0.43, 34.47], [5.04, 2.87, 34.43], [7.89, 1.22, 33.58], [5.05, 1.19, 33.1], [6.54, 1.94, 32.34], [0.53, 2.16, 32.22], [3.63, 7.18, 32.3], [2.15, 6.25, 31.23], [2.16, 1.25, 48.83], [-2.22, 5.6, 48.45], [3.78, 5.37, 48.45], [0.58, 0.29, 48.45], [-0.73, 6.25, 47.61], [5.04, 6.25, 47.11], [-2.11, 6.97, 46.24], [0.58, 7.09, 46.24], [-0.66, 4.7, 46.24], [6.48, 3.76, 45.28], [-0.73, 6.25, 44.75], [3.52, 5.58, 43.81], [0.88, 0.41, 43.81], [-2.27, 5.28, 43.82], [5.04, 6.25, 42.99], [6.48, 3.75, 42.39], [3.67, 6.93, 41.57], [-2.35, 7.1, 41.57], [5.13, 4.73, 41.57], [-0.73, 6.25, 40.67], [5.04, 6.25, 40.08], [0.63, 5.58, 39.18], [-2.0, 5.41, 39.18], [3.5, 0.28, 39.18], [2.15, 1.26, 38.35], [-0.73, 6.25, 37.75], [0.79, 6.93, 36.93], [-0.9, 4.6, 36.93], [-2.08, 7.23, 36.93], [5.04, 6.25, 35.98], [2.15, 1.26, 35.43], [-2.22, 5.44, 34.43], [3.75, 5.41, 34.53], [0.65, 0.29, 34.47], [-0.69, 6.24, 33.58], [4.97, 6.28, 33.1], [-2.14, 6.89, 32.22], [0.62, 7.07, 32.29], [-0.63, 4.71, 32.34], [6.48, 3.75, 32.99], [2.16, 6.25, 48.83], [2.1, 3.1, 48.45], [-0.55, 2.87, 48.45], [0.58, 5.29, 48.45], [3.6, 3.75, 47.61], [0.71, 3.75, 47.11], [2.22, 4.47, 46.24], [4.91, 4.59, 46.24], [3.67, 2.2, 46.24], [2.15, 1.26, 45.28], [3.6, 3.76, 44.75], [-0.81, 3.08, 43.81], [0.88, 5.41, 43.81], [2.06, 2.78, 43.82], [0.71, 3.76, 42.99], [2.15, 1.26, 42.39], [-0.65, 4.43, 41.57], [1.98, 4.6, 41.57], [0.81, 2.23, 41.57], [3.6, 3.75, 40.67], [0.71, 3.76, 40.08], [4.96, 3.08, 39.18], [2.33, 2.91, 39.18], [3.5, 5.28, 39.18], [2.15, 6.25, 38.35], [3.6, 3.75, 37.75], [5.12, 4.43, 36.93], [3.43, 2.1, 36.93], [2.25, 4.73, 36.93], [0.71, 3.76, 35.98], [2.15, 6.25, 35.43], [2.07, 3.04, 34.47], [-0.69, 2.95, 34.43], [0.62, 5.29, 34.53], [3.58, 3.8, 33.58], [0.76, 3.8, 33.1], [2.22, 4.51, 32.3], [4.89, 4.61, 32.34], [3.75, 2.21, 32.22], [2.16, 1.26, 31.76]], "largest_force_eV_per_A": 0.045}, "notes_on_the_results": {"warnings": ["The slab of CdSe carries a field, by which its levels are put 0.19 eV higher at the interface than in its middle. The values are less sure for that.", "CdSe's bare levels, and so the dipole, are those of its partly filled plane, and may be far from a real surface's. So may the line-up, where the crystals hardly bond.", "The joined cell has rearranged, moving an atom of Mg in MgTiO₃ by 1.6 Å, and another search could end elsewhere."]}, "run_times": ["structure search with the learned potential PET-MAD and D3 (176 atoms): 350 s on 16 vCPUs (AMD EPYC).", "r²SCAN+rVV10 potentials and edges of a bulk crystal in our DFT code, 2 runs (4 to 10 atoms): 5 to 6 s each on 16 vCPUs (AMD EPYC).", "HSE06 band edges of a bulk crystal in our DFT code, 2 runs (4 to 10 atoms): 7 to 26 s each on 16 vCPUs (AMD EPYC, Intel Xeon).", "r²SCAN+rVV10 relaxation of a slab in our DFT code, 5 runs (56 to 176 atoms): 42 to 807 s each on 16 vCPUs (AMD EPYC).", "r²SCAN+rVV10 single point of a slab in our DFT code, 5 runs (56 to 176 atoms): 76 to 588 s each on 16 vCPUs (AMD EPYC, Intel Xeon)."]}